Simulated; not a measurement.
{"formula": "Mg6Pd16Si7", "space_group": "Fm-3m", "property": "plasma frequency and Fermi velocity", "method": {"name": "r²SCAN", "program": "The DFT code and BoltzTraP2 26.3.1", "known_error": "In our tests on 28 metals, its plasma frequencies missed the measured ones by 13% in the median and were mostly too high, most of all in the magnets Fe and FeSn, at 1.7 and 2.6 times the measured."}, "notes": ["BoltzTraP2 interpolated the bands from 897 irreducible k-points. The sums over the Fermi surface are at 300 K, without spin–orbit coupling. The plasma frequency is Drude's, unscreened. All electrons are taken to have one mean free path λ, which isn't calculated. Correlations that make electrons heavier are left out."], "structure": {"cell": {"a": 12.034}, "sites": [["Mg", "24e", 0.2925, 0, 0], ["Pd", "32f", 0.1166, 0.1166, 0.1166], ["Pd", "32f", 0.3401, 0.3401, 0.3401], ["Si", "4a", 0, 0, 0], ["Si", "24d", 0, 0.25, 0.25]], "relaxed_in": "r²SCAN", "starting_structure": "a guess, made by putting other elements into another crystal's structure, and relaxing or resizing it with learned potentials"}, "values": {"plasma_frequency_eV": 3.03, "rms_fermi_velocity_1e5_m_per_s": 3.23, "resistivity_times_mean_free_path_1e-16_ohm_m2": 19.7}, "ground_state": {"method": "r²SCAN", "program": "dft", "energy_above_hull_meV_per_atom": 0, "magnetic_order": "none"}, "notes_on_the_results": {"notes": ["On their own k-mesh, these sums have 0.51 states per eV and atom at the Fermi level."]}, "run_times": {"this_property": ["r²SCAN single point with band energies, 12 runs (29 atoms, 5×5×5 k-mesh): from 9 s (bands at 29 k-points) to 2.5 min (bands at 320 k-points) on 16 vCPUs, summing to 17 min.", "BoltzTraP2, band interpolation and Boltzmann transport, 6 runs (29 atoms): from 3 s (9 bands, 16 irreducible k-points) to 19 s (9 bands, 897 irreducible k-points) on 4 vCPUs (Intel Xeon), summing to 42 s.", "Together these used 4.6 vCPU-hours."]}}